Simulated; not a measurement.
{"series": "Ordered monolayers: R = 1H,1H,2H,2H-perfluorodecyl; bare NiAl(110); 2.47 molecules per nm²", "what_changes": "the head", "about": "These values are gathered from the members' own records, and the series may have further members that aren't given here. A pair of members is compared in the methods that have both. The methods disagree on it if two put it in opposite orders, each by more than any stated margin, and it's otherwise too close to tell if one is within that margin. Signs are counted likewise. A percentage is null where the mean size is within the margin. Agreement between methods doesn't show that they're right.", "quantities": [{"quantity": "the energy of the equation, per molecule, in eV"}, {"quantity": "the change of work function, in eV", "members": [{"member": "R–COOH → RCOO* + ½ H₂", "rev-vdW-DF2": -0.26, "r²SCAN+rVV10": -0.36, "optB88-vdW": -0.25, "BEEF-vdW": -0.18}, {"member": "R–C≡CH → RCC* + ½ H₂", "rev-vdW-DF2": -0.43, "r²SCAN+rVV10": -0.54, "optB88-vdW": -0.42, "BEEF-vdW": -0.36}, {"member": "R–NH₂ → RNH₂*", "rev-vdW-DF2": -1.14, "r²SCAN+rVV10": -1.24, "optB88-vdW": -1.15, "BEEF-vdW": -1.1}, {"member": "R–OH → RO* + ½ H₂", "r²SCAN+rVV10": -0.36, "optB88-vdW": -0.28, "BEEF-vdW": -0.22}, {"member": "R–PO(OH)₂ → RPO₃* + H₂", "BEEF-vdW": -0.1}, {"member": "R–PO(OH)₂ → RPO₃H* + ½ H₂", "rev-vdW-DF2": -0.26, "r²SCAN+rVV10": -0.34, "optB88-vdW": -0.25, "BEEF-vdW": -0.2}, {"member": "R–SH → RS* + ½ H₂", "rev-vdW-DF2": 0.07, "r²SCAN+rVV10": -0.02, "optB88-vdW": 0.1, "BEEF-vdW": 0.15}, {"member": "R–SO₃H → RSO₃* + ½ H₂", "rev-vdW-DF2": 0.14, "r²SCAN+rVV10": 0.08, "optB88-vdW": 0.17, "BEEF-vdW": 0.21}]}]}